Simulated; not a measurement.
{"formula": "Pt8Si", "space_group": "I4/mmm", "property": "electric field gradients and quadrupole couplings", "method": {"name": "r²SCAN", "program": "dft", "known_error": "These runs use's own PAW data, which differ from the ground state's."}, "notes": ["The gradients are for atoms at rest. Vzz is the tensor's principal value of largest size. A site's number counts its element's sites in the structure's order.", "Spin–orbit coupling is left out, which can move the gradients at and beside Pt. In our tests it moved some heavy elements' by next to nothing, and Bi's in Bi₂Se₃ by over half."], "caution": "Some of these results are doubtful; see the notes after them.", "values": {"sites": {"Pt1": {"Vzz_1e21_V_per_m2": -5.94, "asymmetry": 0.11, "Vzz_axis": "at right angles to c"}, "Pt2": {"Vzz_1e21_V_per_m2": -3.19, "asymmetry": 0.95, "Vzz_axis": "along c"}, "Si": {"Vzz_1e21_V_per_m2": 0.13, "asymmetry": 0.0}}}, "structure": {"cell": {"a": 8.297, "c": 3.903}, "sites": [["Pt", "8h", 0.3386, 0.3386, 0], ["Pt", "8i", 0.3281, 0, 0], ["Si", "2a", 0, 0, 0]], "relaxed_in": "r²SCAN", "starting_structure": "a guess, made by putting other elements into a known structure and scaling its cell"}, "ground_state": {"method": "r²SCAN", "program": "dft", "energy_above_hull_meV_per_atom": 113, "magnetic_order": "none"}, "notes_on_the_results": {"notes": ["At Pt2, a coarser mesh of k-points changes the gradient by 6%.", "By Löwdin's projections in the DFT code, Pt1's d orbitals hold 8.97 electrons, and dxy + dx²−y² − (dxz + dyz)/2 − dz² is +0.05, with z along the axis of Vzz; Pt2's d orbitals hold 8.96 electrons, and dxy + dx²−y² − (dxz + dyz)/2 − dz² is +0.03, with z along the axis of Vzz. These counts move charge from anions to cations, so they compare only between sites with like neighbours, and to about 0.03 electron. A positive imbalance makes Vzz more positive, but uneven p orbitals, which aren't counted, often outweigh it.", "The gradient at Pt1 and Pt2 is what is left of large parts that cancel.", "At Si, a coarser mesh of k-points may change the gradient by up to a quarter, or by 0.04 × 10²¹ V/m² where it is small.", "We haven't compared a gradient at Pt1 and Pt2 with measurement, so the known error doesn't cover it.", "Where the asymmetry is near 1, Vzz's sign and axis say little."]}, "run_times": {"this_property": ["r²SCAN single point with electric field gradients (9 atoms, 3,000 k-points): 37 s on 4 vCPUs (Intel Xeon).", "r²SCAN single point with electric field gradients on a coarser k-mesh as a check (9 atoms, 1,440 k-points): 68 s on 4 vCPUs (Intel Xeon).", "r²SCAN single point (9 atoms, 648 k-points): 49 s on 4 vCPUs (AMD EPYC).", "Together these used 10 vCPU-minutes."]}}